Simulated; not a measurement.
{"property": "local vibrational modes of a defect", "host": "α-quartz SiO₂", "formula": "SiO2", "defect": "Al on a site of Si paired with As on a site of Si", "symbol": "Al_Si–As_Si", "charge": "0", "space_group_of_the_host": "P3_221", "series": ["Local modes of Al on a site of Si paired with another defect, in α-quartz SiO₂", "Local modes of Al_Si–As_Si in α-quartz SiO₂, by charge", "Local modes of Al_Si–As_Si(0) across hosts"], "method": "Every value is calculated by DFT, and not measured, in the plane-wave PAW program VASP 6.6.1, and is in the meta-GGA r²SCAN unless it's under another method's name. The cell has 72 sites, on the lattice of r²SCAN in our DFT code, with one mean-value k-point, a cutoff of 500 eV and the PAW files Al, As_GW, O_GW_new and Si. Each run began with a rough one in PBEsol. The form and spin that it starts from were the lowest at this charge in HSE06, in a search of many sites, shapes and spins in our DFT code, on an earlier build, in which this charge is stable for some Fermi levels. That leaves out states whose carrier spreads into the host's bands. Such a search misses a lower form in about 4% of cases. r²SCAN relaxed that start, and moved the light atom (Al#1) by ±0.02 Å along three axes. The other force constants began as the perfect supercell's in r²SCAN, with guessed springs for new bonds. Those that a local mode needs were then calculated, by further moves along it, until at least 95% of it lay along calculated moves. That analysis is by our own code. To compare methods, the screened hybrid HSE06 and the GGAs PBEsol and RPBE were each set to relax the defect in that cell, and to move it there along the highest of those modes, up to three (only the highest of a degenerate set), allowing for a small change in their shape. All keep that one lattice. Each method's own would change its values. There is no dispersion term, spin–orbit coupling, temperature or zero-point expansion of the lattice.", "lab_check": "For modes of heavier atoms, r²SCAN passed a check against 45 measured lines in semiconductors, with none in an oxide. It found no mode for one. Its harmonic values of the rest were 2.0% off on average and 9% at worst, and its changes between defects in one host were 8% off, with the right sign in 269 of the 270 that were over 3%. HSE06 was about 2% off, and PBEsol and RPBE 3 to 4% too low. Over both H and heavier atoms, 45 isotope shifts were 4.6% off. Most of the measured lines were read in abstracts, reviews and tables, and no mode in a gap of the host's bands was among them.", "known_error": "In 95 defects in oxides, nitrides and other crystals with wide gaps, a cell of about twice this size changed local modes by 0.5% on average and 2.6% at most, but for one that relaxed otherwise. A 2×2×2 k-mesh changed those of about 120 defects by 0.2% on average and 3% at most. Harder PAW files at 950 eV changed 115 defects' modes by 0.5% on average and 7% at most. Moving every atom changed three defects' by at most 0.2%. A mode near a band's edge can count as local in one cell and not in another, and one can be missed if it's weakly localised, above all in a gap, or if it lies mostly on a displaced neighbour. Under 1,000 cm⁻¹ HSE06's values, which come from its forces, are now and then rough. ", "definitions": "A local mode here lies outside the perfect crystal's phonon bands (over 1% above their top, or in a gap and 2.5% clear of them), and has at least 30% of its kinetic energy on the light atoms and their neighbours. The defect's other atoms may have modes of their own, which are given apart, and only where they were calculated and lie over 2% above the bands. The point group is that of the atoms within about 3 Å of the defect, to 0.05 Å. Modes that it makes degenerate are given as one, at their mean, since the cell's shape and its k-points can split them, and can lower the point group too. Wavenumbers are harmonic unless they're called anharmonic, and are for each element's commonest isotope. Whether a mode shows in infrared absorption or Raman scattering isn't calculated. A light atom's force constants and own wavenumbers are with every other atom held, along its three principal axes, and aren't lines of a spectrum. Its quartiles are those of the wavenumbers among which its kinetic energy along that axis is shared once all atoms move. Inside the host's bands these are rough, since they rest mostly on the perfect crystal's force constants, and are no sharp lines. A small v is a vacancy.", "structure_in_r²SCAN": {"shape": "One Al lies on a 4-fold site of Si, with 4 O at 1.71 to 1.80 Å. One As lies on a 4-fold site of Si, with 4 O at 1.65 to 1.70 Å. Those two atoms are 3.18 Å apart.", "point_group": "C1", "atoms_Å": {"Al#1": "0.000 0.000 0.000", "O#2": "-1.050 -1.208 -0.614", "O#3": "0.977 0.674 -1.239", "O#4": "0.918 -0.522 1.359", "O#5": "-1.097 1.295 0.601", "As#6": "-1.035 2.361 1.855", "O#7": "0.510 2.653 2.470"}, "largest_force_left_eV/Å": 0.004}, "electrons_in_r²SCAN": {"net_spin_μB": 0, "least_gap_within_one_spin_at_the_k_point_eV": 4.99, "energies_of_other_net_spins_above_it_unrelaxed_eV": {"2 μB": 5.71}}, "top_of_the_host's_phonon_bands_in_r²SCAN": "1226 cm⁻¹, from the force constants of a perfect cell of 144 sites. Those lack the long-range field of the longest longitudinal optical waves, which may lie higher, or in a gap. Without that field a gap among the optical bands can also close, and a mode in it then isn't listed.", "local_modes": [{"r²SCAN_wavenumber_cm⁻¹": 991, "degeneracy": 1, "lies": "in the gap between the host's phonon bands, from 861 to 1062 cm⁻¹", "motion": "It's mostly a motion of other atoms, with under a tenth of its kinetic energy on Al#1.", "shares_of_its_kinetic_energy": {"O#5": 0.7, "As#6": 0.13, "O#7": 0.08}, "moves_for_a_longest_of_1": {"Al#1": "0.05 -0.08 -0.03", "O#2": "0.04 0.09 0.10", "O#3": "-0.01 -0.08 0.02", "O#4": "-0.04 0.08 -0.06", "O#5": "-0.13 0.70 0.70", "As#6": "-0.03 -0.12 -0.15", "O#7": "0.28 -0.01 0.18"}, "changes_of_bonds_with_those_moves": {"Al#1–O#2": -0.16, "Al#1–O#4": -0.12, "Al#1–O#5": 0.92}, "isotopes_in_r²SCAN": [{"change": "¹⁸O in place of ¹⁶O at O#5", "no_value": "It then mixes with other modes, or no longer counts as local."}], "by_method_cm⁻¹": {"r²SCAN": 991, "HSE06": 1004, "PBEsol": 949, "RPBE": 932, "r²SCAN with harder PAW files at 950 eV": 969}, "methods'_range_as_%_of_their_mean": 7.5}], "light_atoms_in_r²SCAN": [{"atom": "Al#1", "neighbours_Å": {"O#2": 1.714, "O#3": 1.716, "O#4": 1.721, "O#5": 1.801}, "principal_axes": [{"axis": "0.54 0.19 0.82", "force_constant_eV/Å²": 34.8, "own_wavenumber_cm⁻¹": 592, "quartiles_cm⁻¹": [240, 590, 760]}, {"axis": "-0.50 -0.72 0.49", "force_constant_eV/Å²": 34.5, "own_wavenumber_cm⁻¹": 590, "quartiles_cm⁻¹": [250, 600, 740]}, {"axis": "-0.68 0.67 0.29", "force_constant_eV/Å²": 23.2, "own_wavenumber_cm⁻¹": 484, "quartiles_cm⁻¹": [260, 450, 590]}]}], "bonds_by_method_Å": {"mean from Al#1 to O#2, O#3 and O#4": {"r²SCAN": 1.717, "HSE06": 1.713, "PBEsol": 1.724, "RPBE": 1.73, "r²SCAN with harder PAW files at 950 eV": 1.717}}, "host_crystal": {"primitive_cell_Å": ["4.9192 0.0000 0.0000", "-2.4596 4.2602 0.0000", "0.0000 0.0000 5.4160"], "supercell_matrices": {"72 sites": [[-1, -2, -1], [1, 2, -1], [2, 0, -1]]}}, "run_times": ["r²SCAN relaxation, force constants and local modes, in VASP, in the small cell (72 atoms): 3,097 s on 16 vCPUs (AMD EPYC).", "HSE06 relaxation and displacements, in VASP, in the small cell (72 atoms): 1,297 s on 16 vCPUs (AMD EPYC).", "PBEsol relaxation and displacements, in VASP, in the small cell (72 atoms): 274 s on 16 vCPUs (AMD EPYC).", "RPBE relaxation and displacements, in VASP, in the small cell (72 atoms): 276 s on 16 vCPUs (AMD EPYC).", "r²SCAN relaxation and displacements, in VASP, in the small cell, with harder PAW files at 950 eV (72 atoms): 5,113 s on 16 vCPUs (Intel Xeon).", "r²SCAN single point at another spin, in VASP, in the small cell (72 atoms): 177 s on 16 vCPUs (AMD EPYC)."]}